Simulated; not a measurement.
{"material": "R32 Ni₃Se₂(11-20) on P4/nmm LiOH(001)", "family": "metals on semiconductors and insulators", "design": {"substrate": "LiOH", "film": "Ni3Se2", "fit": 1}, "method": "One abrupt interface between two stoichiometric slabs in vacuum, at 0 K, with the film strained to the substrate. Indices are on the axes of each space group's standard setting. Each crystal was relaxed beforehand in r²SCAN+rVV10 in VASP. The learned potential PET-MAD ranked its faces and endings, and with D3 chose the arrangement, and but for magnetic metals and some other magnets set the film's thinning and inner displacements and each slab's far face, which DFT holds as they are. r²SCAN+rVV10 in our DFT code (PAW, 480 eV, dipole correction) relaxed up to 6 Å on each side of the interface, and the same atoms of each slab alone, for up to three pairs of endings. The values are those of the pair with the highest work of separation less the cost of its two cuts, which is the potential's less what the bare slabs gain in DFT. Band edges are those of the unstrained bulk crystals in HSE06, plus any spin–orbit shift from r²SCAN in VASP, lined up by the atoms' potentials in each slab's middle, and followed to the interface along any field there.", "check_against_measurements": {"summary": "The barriers were compared with published measurements on 249 pairs, whatever face was measured and with a pair's two barriers related by its measured gap, and were 0.45 eV off for electrons and 0.53 for holes (root mean square), with the largest misses on wide gaps. Their differences between two substrates under one metal beat predicting none, though for electrons only narrowly without the gaps of over 5 eV, but those between two metals on one substrate didn't: they were 0.44 eV off against 0.38, though 70% of those measured at 0.2 eV or more had the right sign. The works were compared with those of 62 pairs, mostly from liquid drops on ceramics or glass and then raised by 28% (the median by which the solid metals' calculated surface energies exceed their liquids' measured surface tensions), and were 0.76 J/m² too high on average, most of all on nitrides, SiC and diamond, and their differences were worse than predicting none (1.04 against 0.54 J/m²). The dipole is unchecked. Where two metals' barriers were calculated to differ by 0.65 eV or more, the measured difference was typically a third of that, so a ranking of metals is the calculation's, and may not hold in real contacts. The 25 electron barriers that were calculated at 0.6 eV or less, with 1.5 eV or more for holes, were 0.5 eV too low on average. About a fifth of the library was added after this comparison: most of its magnets, ordered alloys and semimetals, every crystal of over 24 atoms, and those with Pr, Nd or a noble gas. Eleven electron barriers with those metals, seven of them Cr's, were then 0.77 eV off, or 0.43 without Cr on BN, which was 2.2 eV too low. Three more were stopped unfinished.", "properties": {"electron barrier": {"bar": "missed, with an error in a change of substrate of 0.63 eV, against a bar of 0.40 and 1.31 for predicting no change", "least_change_taken_as_resolved": "0.65 eV"}, "hole barrier": {"bar": "missed, with an error in a change of substrate of 0.80 eV, against a bar of 0.40 and 1.71 for predicting no change", "least_change_taken_as_resolved": "0.8 eV"}}, "failed": {"a barrier's change between two metals on one substrate": "an error of 0.44 eV, against a bar of 0.40 and 0.38 for predicting no change", "work of separation": "an error in a change of 1.04 J/m², against a bar of 0.45 and 0.54 for predicting no change"}}, "known_limit": "Against measurements of liquid metals on crystals with a gap, this method's works of separation did worse than predicting no change. They are those of ideal, clean faces, and can be many times the measured ones, above all on diamond, SiC and nitrides.", "warnings": ["Nothing tests how far the two crystals would react in time, or whether this interface could be grown. Other faces, endings or oxygen contents can give very different values."], "substrate": {"formula": "LiOH", "space_group": "P4/nmm", "lattice_lengths_A": [3.505, 3.505, 4.086], "face": "(001)", "cells_in_the_ending": 1, "outer_planes_before_relaxing": "H, O at 1.0 Å, Li₂ at 1.8 Å, O at 2.6 Å", "on_the_relaxed_bare_face": "each element's outermost atom lies at a depth of 0.0 Å for H, 1.0 Å for O and 1.8 Å for Li", "hse06_gap_eV": 6.19, "r2scan_rvv10_gap_without_spin_orbit_coupling_eV": 4.93, "spin_orbit_coupling_included": false, "bare_ionisation_energy_eV": 6.0, "bare_electron_affinity_eV": -0.19}, "film": {"formula": "Ni3Se2", "space_group": "R32", "lattice_lengths_A": [5.96, 5.96, 7.173], "face": "(11-20)", "cells_in_the_ending": 1, "outer_planes_before_relaxing": "Ni, Ni₂ at 0.8 Å, Se₂ at 1.5 Å, Ni at 3.0 Å", "on_the_relaxed_bare_face": "each element's outermost atom lies at a depth of 0.0 Å for Ni and 1.1 Å for Se", "note": "The lattice lengths are the unstrained crystal's, and the bare levels the strained film's.", "bare_work_function_eV": 4.52}, "fit": "3 cells of Ni₃Se₂(11-20) on 6 of LiOH(001), with [0001] along [100], in 73.7 Å² and 240 atoms; the film is strained by +1.9% and −2.3% in the plane and −0.1% along its normal", "values": {"electron_barrier_eV": 1.98, "hole_barrier_eV": 4.2, "work_of_separation_J_per_m2": 0.59, "shortest_distance_across_A": 2.02, "interface_dipole_eV": 2.72}, "standard_errors": {}, "definitions": {"electron_barrier_eV": "The substrate's conduction edge less the Fermi level.", "hole_barrier_eV": "The Fermi level less the substrate's valence edge.", "work_of_separation_J_per_m2": "The energy to part the interface into two relaxed slabs, with the film still strained.", "shortest_distance_across_A": "The shortest distance between an atom of the substrate and one of the film.", "interface_dipole_eV": "How far joining raises the film's levels against the substrate's, from where a common vacuum level puts them."}, "search": ["the learned potential PET-MAD, with D3's dispersion, relaxed 32 placings of 2 pairs of endings, and has a work of separation of 0.79 J/m² for this one", "LiOH ends, before relaxing and in one cell of its face, in H, O at 1.0 Å, Li₂ at 1.8 Å, O at 2.6 Å", "Ni₃Se₂ ends, before relaxing and in one cell of its face, in Ni, Ni₂ at 0.8 Å, Se₂ at 1.5 Å, Ni at 3.0 Å", "Ni₃Se₂ is chiral, and the search may have laid it in either hand"], "other_endings": ["in the same DFT with Ni₃Se₂ ending in Ni₂, Se₂ at 0.7 Å, Ni at 2.2 Å, Ni₂ at 3.0 Å, which ranks 0.34 J/m² behind: electron barrier 2.48 eV, hole barrier 3.71 eV, dipole +2.35 eV and work of separation 0.40 J/m², with a bare work function of 4.65 eV for Ni₃Se₂ and Ni–O nearest across (its joined cell's furthest atom, of H, moved 1.05 Å)"], "bonding": "shortest distance across 2.02 Å (Ni–O, the film's atom first); contacts within 1.17 times their covalent radii and 0.7 Å of both atoms' shortest: Ni–O 4.1 per nm² at 2.02–2.15 Å", "structure": {"cell_A": [[7.009, 0.0, 0.0], [0.0, 10.514, 0.0], [0.0, 0.0, 44.8]], "symbols": "H O Li Li O H H O Li Li O H H O Li Li O H H O Li Li O H H O Li Li O H H O Li Li O H H O Li Li O H H O Li Li O H H O Li Li O H H O Li Li O H H O Li Li O H H O Li Li O H H O Li Li O H H O Li Li O H H O Li Li O H H O Li Li O H H O Li Li O H H O Li Li O H H O Li Li O H H O Li Li O H H O Li Li O H H O Li Li O H H O Li Li O H H O Li Li O H H O Li Li O H H O Li Li O H H O Li Li O H H O Li Li O H H O Li Li O H H O Li Li O H Se Se Ni Ni Ni Se Se Ni Ni Ni Se Se Ni Ni Ni Se Se Ni Ni Ni Se Se Ni Ni Ni Se Se Ni Ni Ni Se Se Ni Ni Ni Se Se Ni Ni Ni Se Se Ni Ni Ni Se Se Ni Ni Ni Se Se Ni Ni Ni Se Se Ni Ni Ni", "substrate_atoms": 180, "positions_from_the_learned_potential_A": [[7.01, 1.74, 6.83], [0.0, 1.75, 7.78], [0.0, 10.51, 8.62], [1.75, 1.75, 8.62], [1.76, 10.51, 9.47], [1.74, 10.5, 10.43], [7.0, 1.75, 10.9], [0.0, 1.75, 11.86], [0.0, 0.0, 12.7], [1.75, 1.75, 12.7], [1.75, 0.0, 13.55], [1.75, 0.0, 14.51], [0.0, 1.75, 14.99], [0.0, 1.75, 15.95], [0.0, 0.0, 16.79], [1.75, 1.75, 16.79], [1.75, 0.0, 17.63], [1.75, 0.0, 18.6], [0.0, 1.75, 19.07], [0.0, 1.75, 20.04], [0.0, 0.0, 20.88], [1.75, 1.75, 20.88], [1.75, 0.0, 21.72], [1.72, 10.45, 22.68], [6.73, 1.54, 23.09], [6.93, 1.67, 24.02], [0.02, 10.51, 25.03], [1.76, 1.79, 24.44], [1.82, 0.06, 25.86], [1.92, 0.9, 26.34], [7.01, 5.25, 6.83], [0.0, 5.25, 7.78], [0.0, 3.5, 8.62], [1.75, 5.25, 8.62], [1.76, 3.5, 9.47], [1.74, 3.49, 10.43], [7.0, 5.25, 10.9], [0.0, 5.26, 11.86], [0.0, 3.5, 12.7], [1.75, 5.26, 12.7], [1.75, 3.5, 13.55], [1.75, 3.5, 14.51], [0.0, 5.26, 14.99], [0.0, 5.26, 15.95], [0.0, 3.5, 16.79], [1.75, 5.26, 16.79], [1.75, 3.5, 17.63], [1.75, 3.5, 18.6], [0.0, 5.26, 19.07], [0.0, 5.26, 20.04], [0.0, 3.5, 20.88], [1.75, 5.26, 20.88], [1.75, 3.5, 21.72], [1.76, 3.61, 22.67], [6.81, 5.27, 23.18], [6.9, 5.25, 24.13], [6.98, 3.43, 24.75], [1.72, 5.21, 24.9], [1.7, 3.38, 25.49], [1.66, 3.3, 26.47], [7.01, 8.75, 6.83], [0.0, 8.76, 7.78], [0.0, 7.01, 8.62], [1.75, 8.76, 8.62], [1.76, 7.01, 9.47], [1.74, 7.0, 10.43], [7.0, 8.76, 10.9], [0.0, 8.76, 11.86], [0.0, 7.01, 12.7], [1.75, 8.76, 12.7], [1.75, 7.01, 13.55], [1.75, 7.01, 14.51], [0.0, 8.76, 14.99], [0.0, 8.76, 15.95], [0.0, 7.01, 16.79], [1.75, 8.76, 16.79], [1.75, 7.01, 17.63], [1.75, 7.01, 18.6], [0.0, 8.76, 19.07], [0.0, 8.76, 20.04], [0.0, 7.01, 20.88], [1.75, 8.76, 20.88], [1.75, 7.01, 21.72], [1.73, 6.98, 22.68], [0.1, 8.81, 23.14], [0.08, 8.79, 24.1], [0.04, 7.02, 24.91], [1.81, 8.74, 24.91], [1.78, 6.99, 25.65], [1.75, 6.92, 26.61], [3.5, 1.74, 6.83], [3.51, 1.75, 7.78], [3.51, 10.51, 8.62], [5.26, 1.75, 8.62], [5.26, 10.51, 9.47], [5.25, 10.5, 10.43], [3.5, 1.75, 10.9], [3.5, 1.75, 11.86], [3.5, 0.0, 12.7], [5.26, 1.75, 12.7], [5.26, 0.0, 13.55], [5.26, 0.0, 14.51], [3.5, 1.75, 14.99], [3.5, 1.75, 15.95], [3.5, 0.0, 16.79], [5.26, 1.75, 16.79], [5.26, 0.0, 17.63], [5.26, 0.0, 18.6], [3.5, 1.75, 19.07], [3.5, 1.75, 20.04], [3.5, 0.0, 20.88], [5.26, 1.75, 20.88], [5.26, 0.0, 21.72], [5.24, 10.46, 22.68], [3.78, 1.68, 23.11], [3.61, 1.72, 24.06], [3.56, 10.48, 24.93], [5.28, 1.68, 25.03], [5.27, 10.44, 25.71], [5.21, 10.36, 26.67], [3.5, 5.25, 6.83], [3.51, 5.25, 7.78], [3.51, 3.5, 8.62], [5.26, 5.25, 8.62], [5.26, 3.5, 9.47], [5.25, 3.49, 10.43], [3.5, 5.25, 10.9], [3.5, 5.26, 11.86], [3.5, 3.5, 12.7], [5.26, 5.26, 12.7], [5.26, 3.5, 13.55], [5.26, 3.5, 14.51], [3.5, 5.26, 14.99], [3.5, 5.26, 15.95], [3.5, 3.5, 16.79], [5.26, 5.26, 16.79], [5.26, 3.5, 17.63], [5.26, 3.5, 18.6], [3.5, 5.26, 19.07], [3.5, 5.26, 20.04], [3.5, 3.5, 20.88], [5.26, 5.26, 20.88], [5.26, 3.5, 21.72], [5.23, 3.49, 22.68], [3.63, 5.21, 23.16], [3.55, 5.21, 24.12], [3.5, 3.46, 24.89], [5.21, 5.24, 25.04], [5.17, 3.42, 25.94], [5.79, 3.76, 26.61], [3.5, 8.75, 6.83], [3.51, 8.76, 7.78], [3.51, 7.01, 8.62], [5.26, 8.76, 8.62], [5.26, 7.01, 9.47], [5.25, 7.0, 10.43], [3.5, 8.76, 10.9], [3.5, 8.76, 11.86], [3.5, 7.01, 12.7], [5.26, 8.76, 12.7], [5.26, 7.01, 13.55], [5.26, 7.01, 14.51], [3.5, 8.76, 14.99], [3.5, 8.76, 15.95], [3.5, 7.01, 16.79], [5.26, 8.76, 16.79], [5.26, 7.01, 17.63], [5.26, 7.01, 18.6], [3.5, 8.76, 19.07], [3.5, 8.76, 20.04], [3.5, 7.01, 20.88], [5.26, 8.76, 20.88], [5.26, 7.01, 21.72], [5.25, 7.0, 22.68], [3.52, 8.7, 23.15], [3.56, 8.72, 24.11], [3.49, 6.95, 24.88], [5.33, 8.78, 24.84], [5.39, 6.96, 25.93], [4.87, 7.48, 26.57], [4.63, 6.15, 37.97], [5.85, 2.65, 37.97], [4.09, 3.94, 37.21], [6.4, 4.86, 37.21], [1.74, 4.4, 36.45], [6.93, 4.39, 34.96], [3.56, 4.41, 34.96], [6.42, 2.19, 34.24], [4.08, 6.62, 34.24], [4.08, 2.65, 33.48], [4.58, 6.13, 32.01], [5.91, 2.68, 32.0], [4.08, 3.95, 31.25], [6.41, 4.87, 31.23], [1.74, 4.41, 30.64], [6.92, 4.4, 28.92], [3.58, 4.43, 28.98], [6.48, 2.17, 28.45], [4.06, 6.63, 28.53], [6.34, 6.14, 27.56], [6.97, 9.66, 37.97], [1.18, 6.16, 37.97], [6.42, 7.45, 37.21], [1.73, 8.36, 37.21], [4.08, 7.91, 36.45], [2.25, 7.9, 34.96], [5.9, 7.92, 34.96], [1.74, 5.7, 34.24], [6.41, 10.12, 34.24], [6.42, 6.16, 33.48], [6.92, 9.65, 32.01], [1.24, 6.18, 32.01], [6.42, 7.46, 31.27], [1.74, 8.38, 31.28], [4.08, 7.93, 30.65], [2.22, 7.92, 29.01], [5.92, 7.92, 29.02], [1.72, 5.72, 28.5], [6.44, 10.09, 28.5], [1.79, 9.59, 27.59], [2.29, 2.65, 37.97], [3.52, 9.66, 37.97], [1.75, 0.44, 37.21], [4.06, 1.35, 37.21], [6.41, 0.9, 36.45], [4.59, 0.89, 34.96], [1.23, 0.91, 34.96], [4.08, 9.2, 34.24], [1.74, 3.11, 34.24], [1.74, 9.66, 33.48], [2.25, 2.63, 32.0], [3.58, 9.7, 32.01], [1.74, 0.44, 31.27], [4.08, 1.37, 31.25], [6.41, 0.9, 30.62], [4.58, 0.91, 28.97], [1.27, 0.87, 29.0], [4.09, 9.21, 28.48], [1.8, 3.06, 28.53], [4.18, 2.7, 27.62]], "relaxed_positions_A": [[7.01, 1.74, 6.83], [0.0, 1.75, 7.78], [0.0, 10.51, 8.62], [1.75, 1.75, 8.62], [1.76, 10.51, 9.47], [1.74, 10.5, 10.43], [7.0, 1.75, 10.9], [0.0, 1.75, 11.86], [0.0, 0.0, 12.7], [1.75, 1.75, 12.7], [1.75, 0.0, 13.55], [1.75, 0.0, 14.51], [0.0, 1.75, 14.99], [0.0, 1.75, 15.95], [0.0, 0.0, 16.79], [1.75, 1.75, 16.79], [1.75, 0.0, 17.63], [1.75, 0.0, 18.6], [0.0, 1.75, 19.07], [0.0, 1.75, 20.04], [0.0, 0.0, 20.88], [1.75, 1.75, 20.88], [1.75, 0.0, 21.72], [1.74, 10.49, 22.68], [6.74, 1.53, 23.1], [6.95, 1.67, 24.03], [0.03, 10.49, 25.02], [1.77, 1.77, 24.53], [1.81, 0.06, 25.87], [1.85, 0.87, 26.41], [7.01, 5.25, 6.83], [0.0, 5.25, 7.78], [0.0, 3.5, 8.62], [1.75, 5.25, 8.62], [1.76, 3.5, 9.47], [1.74, 3.49, 10.43], [7.0, 5.25, 10.9], [0.0, 5.26, 11.86], [0.0, 3.5, 12.7], [1.75, 5.26, 12.7], [1.75, 3.5, 13.55], [1.75, 3.5, 14.51], [0.0, 5.26, 14.99], [0.0, 5.26, 15.95], [0.0, 3.5, 16.79], [1.75, 5.26, 16.79], [1.75, 3.5, 17.63], [1.75, 3.5, 18.6], [0.0, 5.26, 19.07], [0.0, 5.26, 20.04], [0.0, 3.5, 20.88], [1.75, 5.26, 20.88], [1.75, 3.5, 21.72], [1.76, 3.57, 22.68], [6.8, 5.3, 23.15], [6.91, 5.25, 24.1], [6.98, 3.44, 24.76], [1.74, 5.21, 24.86], [1.71, 3.39, 25.49], [1.67, 3.38, 26.46], [7.01, 8.75, 6.83], [0.0, 8.76, 7.78], [0.0, 7.01, 8.62], [1.75, 8.76, 8.62], [1.76, 7.01, 9.47], [1.74, 7.0, 10.43], [7.0, 8.76, 10.9], [0.0, 8.76, 11.86], [0.0, 7.01, 12.7], [1.75, 8.76, 12.7], [1.75, 7.01, 13.55], [1.75, 7.01, 14.51], [0.0, 8.76, 14.99], [0.0, 8.76, 15.95], [0.0, 7.01, 16.79], [1.75, 8.76, 16.79], [1.75, 7.01, 17.63], [1.75, 7.01, 18.6], [0.0, 8.76, 19.07], [0.0, 8.76, 20.04], [0.0, 7.01, 20.88], [1.75, 8.76, 20.88], [1.75, 7.01, 21.72], [1.74, 6.98, 22.68], [0.13, 8.79, 23.15], [0.09, 8.77, 24.11], [0.06, 7.0, 24.94], [1.82, 8.74, 24.96], [1.8, 6.97, 25.64], [1.81, 6.89, 26.61], [3.5, 1.74, 6.83], [3.51, 1.75, 7.78], [3.51, 10.51, 8.62], [5.26, 1.75, 8.62], [5.26, 10.51, 9.47], [5.25, 10.5, 10.43], [3.5, 1.75, 10.9], [3.5, 1.75, 11.86], [3.5, 0.0, 12.7], [5.26, 1.75, 12.7], [5.26, 0.0, 13.55], [5.26, 0.0, 14.51], [3.5, 1.75, 14.99], [3.5, 1.75, 15.95], [3.5, 0.0, 16.79], [5.26, 1.75, 16.79], [5.26, 0.0, 17.63], [5.26, 0.0, 18.6], [3.5, 1.75, 19.07], [3.5, 1.75, 20.04], [3.5, 0.0, 20.88], [5.26, 1.75, 20.88], [5.26, 0.0, 21.72], [5.23, 10.44, 22.68], [3.8, 1.68, 23.12], [3.61, 1.71, 24.06], [3.57, 10.48, 24.96], [5.29, 1.68, 25.06], [5.29, 10.43, 25.72], [5.25, 10.35, 26.68], [3.5, 5.25, 6.83], [3.51, 5.25, 7.78], [3.51, 3.5, 8.62], [5.26, 5.25, 8.62], [5.26, 3.5, 9.47], [5.25, 3.49, 10.43], [3.5, 5.25, 10.9], [3.5, 5.26, 11.86], [3.5, 3.5, 12.7], [5.26, 5.26, 12.7], [5.26, 3.5, 13.55], [5.26, 3.5, 14.51], [3.5, 5.26, 14.99], [3.5, 5.26, 15.95], [3.5, 3.5, 16.79], [5.26, 5.26, 16.79], [5.26, 3.5, 17.63], [5.26, 3.5, 18.6], [3.5, 5.26, 19.07], [3.5, 5.26, 20.04], [3.5, 3.5, 20.88], [5.26, 5.26, 20.88], [5.26, 3.5, 21.72], [5.25, 3.5, 22.68], [3.67, 5.2, 23.15], [3.58, 5.22, 24.1], [3.51, 3.46, 24.92], [5.23, 5.23, 25.06], [5.2, 3.42, 25.94], [5.8, 3.72, 26.64], [3.5, 8.75, 6.83], [3.51, 8.76, 7.78], [3.51, 7.01, 8.62], [5.26, 8.76, 8.62], [5.26, 7.01, 9.47], [5.25, 7.0, 10.43], [3.5, 8.76, 10.9], [3.5, 8.76, 11.86], [3.5, 7.01, 12.7], [5.26, 8.76, 12.7], [5.26, 7.01, 13.55], [5.26, 7.01, 14.51], [3.5, 8.76, 14.99], [3.5, 8.76, 15.95], [3.5, 7.01, 16.79], [5.26, 8.76, 16.79], [5.26, 7.01, 17.63], [5.26, 7.01, 18.6], [3.5, 8.76, 19.07], [3.5, 8.76, 20.04], [3.5, 7.01, 20.88], [5.26, 8.76, 20.88], [5.26, 7.01, 21.72], [5.25, 7.02, 22.68], [3.5, 8.71, 23.15], [3.56, 8.73, 24.11], [3.53, 6.95, 24.9], [5.34, 8.75, 24.87], [5.39, 6.95, 25.93], [4.91, 7.46, 26.61], [4.61, 6.17, 38.05], [5.83, 2.67, 38.05], [4.07, 3.96, 37.29], [6.38, 4.87, 37.29], [1.72, 4.42, 36.53], [6.91, 4.41, 35.04], [3.55, 4.43, 35.04], [6.4, 2.21, 34.32], [4.06, 6.63, 34.32], [4.06, 2.67, 33.56], [4.57, 6.15, 32.08], [5.89, 2.69, 32.07], [4.07, 3.97, 31.32], [6.39, 4.87, 31.31], [1.72, 4.42, 30.65], [6.9, 4.4, 29.0], [3.55, 4.43, 29.05], [6.48, 2.18, 28.49], [4.01, 6.63, 28.55], [6.31, 6.1, 27.64], [6.95, 9.67, 38.05], [1.16, 6.17, 38.05], [6.4, 7.46, 37.29], [1.71, 8.38, 37.29], [4.06, 7.92, 36.53], [2.23, 7.91, 35.04], [5.88, 7.93, 35.04], [1.72, 5.71, 34.32], [6.39, 10.14, 34.32], [6.4, 6.17, 33.56], [6.91, 9.67, 32.09], [1.21, 6.18, 32.08], [6.4, 7.47, 31.35], [1.72, 8.38, 31.35], [4.06, 7.94, 30.67], [2.2, 7.93, 29.08], [5.9, 7.89, 29.08], [1.7, 5.74, 28.51], [6.42, 10.07, 28.56], [1.8, 9.59, 27.64], [2.27, 2.66, 38.05], [3.5, 9.68, 38.05], [1.73, 0.45, 37.29], [4.04, 1.37, 37.29], [6.39, 0.91, 36.53], [4.57, 0.9, 35.04], [1.21, 0.92, 35.04], [4.06, 9.22, 34.32], [1.72, 3.13, 34.32], [1.72, 9.68, 33.56], [2.24, 2.65, 32.08], [3.55, 9.7, 32.09], [1.73, 0.46, 31.34], [4.06, 1.38, 31.33], [6.4, 0.92, 30.65], [4.57, 0.92, 29.04], [1.26, 0.85, 29.06], [4.1, 9.23, 28.51], [1.77, 3.05, 28.56], [4.2, 2.71, 27.7]], "largest_force_eV_per_A": 0.072}, "run_times": ["structure search with the learned potential PET-MAD and D3 (240 atoms): 724 s on 16 vCPUs (AMD EPYC).", "r²SCAN+rVV10 potentials and edges of a bulk crystal in our DFT code (6 atoms): 3 s on 16 vCPUs (AMD EPYC).", "HSE06 band edges of a bulk crystal in our DFT code (6 atoms): 5 s on 16 vCPUs (AMD EPYC).", "r²SCAN+rVV10 relaxation of a slab in our DFT code, 5 runs (60 to 240 atoms): 52 to 622 s each on 16 vCPUs (AMD EPYC).", "r²SCAN+rVV10 single point of a slab in our DFT code, 2 runs (240 atoms): 332 to 438 s each on 60 vCPUs (AMD EPYC).", "r²SCAN+rVV10 single point of a slab in our DFT code, 3 runs (60 to 180 atoms): 143 to 198 s each on 16 vCPUs (AMD EPYC, Intel Xeon)."]}